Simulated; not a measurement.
{"material": "Cm InGa₃N₄(010) [wurtzite (11-20)] on Fm-3m BaTe(100)", "family": "junctions of semiconductors and insulators", "design": {"substrate": "BaTe", "film": "InGa3N4", "fit": 1}, "method": "One abrupt interface between two stoichiometric slabs in vacuum, at 0 K, with the film strained to the substrate. Indices are on the axes of each space group's standard setting. Each crystal was relaxed beforehand in r²SCAN+rVV10 in VASP. The learned potential PET-MAD ranked its faces and endings, and with D3 chose the arrangement, and but for magnetic metals and some other magnets set the film's thinning and inner displacements and each slab's far face, which DFT holds as they are. r²SCAN+rVV10 in our DFT code (PAW, 480 eV, dipole correction) relaxed up to 6 Å on each side of the interface, and the same atoms of each slab alone, for up to three pairs of endings. The values are those of the pair with the highest work of separation less the cost of its two cuts, which is the potential's less what the bare slabs gain in DFT. Band edges are those of the unstrained bulk crystals in HSE06, plus any spin–orbit shift from r²SCAN in VASP, lined up by the atoms' potentials in each slab's middle, and followed to the interface along any field there.", "check_against_measurements": {"summary": "The valence offsets were compared with published measurements on 103 pairs, whatever face was measured, and the conduction offsets on 40, many of them derived from measured gaps. They were 0.91 and 0.93 eV off (root mean square). Half of the valence offsets were within 0.38 eV, but 19 missed by over 1 eV, and the worst by 3.9 eV. Sorted afterwards, those with a face that is said to be made neutral by a partly filled plane, or with a warning of a field, did no better than predicting no change, and those with a gap of over 6 eV were about 1.2 eV off. The work and the dipole are unchecked. About a fifth of the library was added after this comparison: most of its magnets, ordered alloys and semimetals, every crystal of over 24 atoms, and those with Pr, Nd or a noble gas.", "properties": {"valence offset": {"bar": "missed, with a mean error in a change of 0.92 eV, against a bar of 0.35 and 1.76 for predicting no change", "least_change_taken_as_resolved": "0.95 eV"}, "conduction offset": {"bar": "missed, with a mean error in a change of 0.70 eV, against a bar of 0.35 and 1.42 for predicting no change", "least_change_taken_as_resolved": "0.95 eV"}}}, "known_limit": "Our DFT code often warns that a k-mesh, which is shifted off Γ, lacks the crystal's symmetry. For 107 bulk crystals with that warning, the HSE06 gaps were within 0.1 eV of VASP's. Its effect on the slabs is untested.", "warnings": ["InGa₃N₄ is a small ordered cell, which stands for a crystal whose mixed atoms are usually disordered. Its gap and band edges may differ from a random one's by a few tenths of an eV.", "Nothing tests how far the two crystals would react in time, or whether this interface could be grown. Other faces, endings or oxygen contents can give very different values."], "substrate": {"formula": "BaTe", "space_group": "Fm-3m", "lattice_lengths_A": [7.02, 7.02, 7.02], "face": "(100)", "cells_in_the_ending": 1, "outer_planes_before_relaxing": "BaTe, BaTe at 3.5 Å", "on_the_relaxed_bare_face": "each element's outermost atom lies at a depth of 0.0 Å for Te and 0.1 Å for Ba", "hse06_gap_eV": 2.04, "r2scan_rvv10_gap_without_spin_orbit_coupling_eV": 1.92, "spin_orbit_coupling_included": true, "bare_ionisation_energy_eV": 4.57, "bare_electron_affinity_eV": 2.53}, "film": {"formula": "InGa3N4", "space_group": "Cm", "lattice_lengths_A": [12.058, 3.263, 5.677], "face": "(010)", "cells_in_the_ending": 1, "outer_planes_before_relaxing": "InGa₃N₄, InGa₃N₄ at 1.6 Å", "on_the_relaxed_bare_face": "each element's outermost atom lies at a depth of 0.0 Å for N, 0.1 Å for In and 0.4 Å for Ga", "note": "The lattice lengths are the unstrained crystal's, and the bare levels the strained film's.", "hse06_gap_eV": 2.19, "r2scan_rvv10_gap_without_spin_orbit_coupling_eV": 1.36, "spin_orbit_coupling_included": true, "bare_ionisation_energy_eV": 6.22, "bare_electron_affinity_eV": 4.03}, "fit": "2 cells of InGa₃N₄(010) on 5 of BaTe(100), with [001] along [01-3], in 123.2 Å² and 284 atoms; the film is strained by +4.1% and −2.2% in the plane and −0.2% along its normal", "values": {"valence_offset_eV": -1.01, "conduction_offset_eV": -0.87, "work_of_separation_J_per_m2": 0.72, "shortest_distance_across_A": 2.81, "interface_dipole_eV": 0.64, "alignment": "staggered (type II), with the lower conduction edge in InGa₃N₄ and the higher valence edge in BaTe"}, "standard_errors": {}, "definitions": {"valence_offset_eV": "The film's valence edge less the substrate's.", "conduction_offset_eV": "The film's conduction edge less the substrate's.", "work_of_separation_J_per_m2": "The energy to part the interface into two relaxed slabs, with the film still strained.", "shortest_distance_across_A": "The shortest distance between an atom of the substrate and one of the film.", "interface_dipole_eV": "How far joining raises the film's levels against the substrate's, from where a common vacuum level puts them."}, "search": ["the learned potential PET-MAD, with D3's dispersion, relaxed 32 placings, and has a work of separation of 0.70 J/m² for this one", "BaTe ends, before relaxing and in one cell of its face, in BaTe, BaTe at 3.5 Å", "InGa₃N₄ ends, before relaxing and in one cell of its face, in InGa₃N₄, InGa₃N₄ at 1.6 Å", "InGa₃N₄'s indices are on its ordered cell's axes, and its (010) is the (11-20) face of its parent wurtzite"], "other_endings": [], "bonding": "shortest distance across 2.81 Å (In–Te, the film's atom first); contacts within 1.17 times their covalent radii and 0.7 Å of both atoms' shortest: In–Te 1.6 per nm² at 2.81–2.90 Å, N–Ba 4.9 per nm² at 2.81–3.34 Å, Ga–Te 0.8 per nm² at 2.82 Å, Ga–Ba 4.1 per nm² at 3.28–3.61 Å", "structure": {"cell_A": [[4.964, 9.928, 0.0], [-9.928, 4.964, 0.0], [0.0, 0.0, 56.0]], "symbols": "Ba Te Ba Te Ba Te Ba Te Ba Te Ba Te Ba Te Ba Te Ba Te Ba Te Ba Te Ba Te Ba Te Ba Te Ba Te Ba Te Ba Te Ba Te Ba Te Ba Te Ba Te Ba Te Ba Te Ba Te Ba Te Ba Te Ba Te Ba Te Ba Te Ba Te In Ga Ga Ga N N N N In Ga Ga Ga N N N N In Ga Ga Ga N N N N In Ga Ga Ga N N N N In Ga Ga Ga N N N N In Ga Ga Ga N N N N In Ga Ga Ga N N N N In Ga Ga Ga N N N N In Ga Ga Ga N N N N In Ga Ga Ga N N N N In Ga Ga Ga N N N N In Ga Ga Ga N N N N In Ga Ga Ga N N N N In Ga Ga Ga N N N N In Ga Ga Ga N N N N In Ga Ga Ga N N N N In Ga Ga Ga N N N N In Ga Ga Ga N N N N In Ga Ga Ga N N N N In Ga Ga Ga N N N N In Ga Ga Ga N N N N In Ga Ga Ga N N N N In Ga Ga Ga N N N N In Ga Ga Ga N N N N In Ga Ga Ga N N N N In Ga Ga Ga N N N N In Ga Ga Ga N N N N In Ga Ga Ga N N N N", "substrate_atoms": 60, "positions_from_the_learned_potential_A": [[-2.48, 7.45, 7.28], [-4.96, 4.97, 7.2], [-4.96, 4.97, 10.68], [-2.48, 7.45, 10.7], [-2.48, 7.45, 14.2], [-4.96, 4.96, 14.2], [-4.96, 4.96, 17.71], [-2.48, 7.45, 17.71], [-2.48, 7.42, 21.26], [-4.97, 4.96, 21.23], [-4.81, 4.93, 25.03], [-2.36, 7.55, 24.75], [-2.48, 12.41, 7.28], [-4.96, 9.93, 7.2], [-4.96, 9.93, 10.68], [-2.48, 12.42, 10.7], [-2.48, 12.41, 14.2], [-4.96, 9.93, 14.2], [-4.96, 9.93, 17.71], [-2.48, 12.41, 17.71], [-2.5, 12.42, 21.17], [-4.96, 9.9, 21.19], [-4.96, 9.84, 24.77], [-2.65, 12.34, 24.55], [-7.44, 7.45, 7.28], [-9.92, 4.97, 7.2], [-9.92, 4.97, 10.68], [-7.44, 7.45, 10.7], [-7.45, 7.45, 14.2], [-0.0, 0.0, 14.2], [0.0, 0.0, 17.71], [-7.45, 7.45, 17.71], [-7.41, 7.4, 21.2], [4.95, 9.93, 21.23], [4.66, 9.89, 24.78], [-7.3, 7.17, 24.65], [2.49, 7.45, 7.28], [0.0, 4.97, 7.2], [0.01, 4.97, 10.68], [2.49, 7.45, 10.7], [2.48, 7.45, 14.2], [0.0, 4.96, 14.2], [-0.0, 4.96, 17.71], [2.48, 7.45, 17.71], [2.48, 7.43, 21.25], [0.04, 4.95, 21.22], [0.18, 4.88, 24.79], [2.46, 7.38, 24.72], [-2.48, 2.49, 7.28], [0.0, 9.93, 7.2], [0.01, 9.93, 10.68], [-2.48, 2.49, 10.7], [-2.48, 2.48, 14.2], [0.0, 9.93, 14.2], [-0.0, 9.93, 17.71], [-2.48, 2.48, 17.71], [-2.5, 2.51, 21.18], [-0.02, 9.94, 21.21], [-0.04, 10.02, 24.74], [-2.53, 2.59, 24.55], [0.16, 7.69, 48.65], [-1.67, 10.3, 48.36], [-4.72, 10.27, 48.4], [3.32, 7.85, 48.33], [-1.74, 8.46, 48.61], [-3.2, 11.26, 48.8], [-6.45, 10.96, 48.47], [1.84, 8.9, 48.65], [-3.51, 12.54, 47.14], [2.32, 5.46, 47.01], [-0.97, 5.03, 47.08], [-2.71, 7.93, 47.04], [-5.44, 13.48, 46.96], [0.52, 6.26, 47.12], [-2.86, 5.95, 47.03], [-4.42, 8.97, 47.01], [0.18, 7.53, 45.42], [-1.42, 10.42, 45.36], [-4.71, 10.04, 45.38], [3.48, 7.98, 45.35], [-1.76, 8.49, 45.38], [-3.2, 11.26, 45.44], [-6.57, 10.95, 45.36], [1.74, 8.97, 45.4], [-3.54, 12.51, 43.77], [2.32, 5.46, 43.77], [-0.99, 5.07, 43.77], [-2.73, 7.98, 43.77], [-5.48, 13.47, 43.77], [0.53, 6.26, 43.77], [-2.84, 5.98, 43.77], [-4.46, 8.97, 43.77], [0.18, 7.54, 42.14], [-1.4, 10.43, 42.14], [-4.71, 10.03, 42.14], [3.47, 7.98, 42.14], [-1.76, 8.51, 42.14], [-3.2, 11.23, 42.14], [-6.56, 10.95, 42.14], [1.74, 8.97, 42.14], [-3.54, 12.51, 40.51], [2.32, 5.46, 40.51], [-0.99, 5.07, 40.51], [-2.73, 7.98, 40.51], [-5.48, 13.47, 40.51], [0.53, 6.26, 40.51], [-2.84, 5.98, 40.51], [-4.46, 8.97, 40.51], [0.18, 7.54, 38.88], [-1.4, 10.43, 38.88], [-4.71, 10.03, 38.88], [3.47, 7.98, 38.88], [-1.76, 8.51, 38.88], [-3.2, 11.23, 38.88], [-6.56, 10.95, 38.88], [1.74, 8.97, 38.88], [-3.54, 12.51, 37.25], [2.32, 5.46, 37.25], [-0.99, 5.07, 37.25], [-2.73, 7.98, 37.25], [-5.48, 13.47, 37.25], [0.53, 6.26, 37.25], [-2.84, 5.98, 37.25], [-4.46, 8.97, 37.25], [0.18, 7.54, 35.62], [-1.4, 10.43, 35.62], [-4.71, 10.03, 35.62], [3.47, 7.98, 35.62], [-1.76, 8.51, 35.62], [-3.2, 11.23, 35.62], [-6.56, 10.95, 35.62], [1.74, 8.97, 35.62], [-3.54, 12.51, 33.99], [2.32, 5.46, 33.99], [-0.99, 5.07, 33.99], [-2.73, 7.98, 33.99], [-5.48, 13.47, 33.99], [0.53, 6.26, 33.99], [-2.84, 5.98, 33.99], [-4.46, 8.97, 33.99], [0.18, 7.54, 32.36], [-1.4, 10.43, 32.36], [-4.71, 10.03, 32.36], [3.47, 7.98, 32.36], [-1.76, 8.51, 32.36], [-3.2, 11.23, 32.36], [-6.56, 10.95, 32.36], [1.74, 8.97, 32.36], [-3.53, 12.44, 30.65], [2.3, 5.49, 30.78], [-1.01, 5.11, 30.81], [-2.74, 7.99, 30.73], [-5.46, 13.44, 30.74], [0.5, 6.32, 30.66], [-2.86, 6.0, 30.77], [-4.46, 9.01, 30.7], [0.15, 7.59, 28.96], [-1.42, 10.36, 29.06], [-4.71, 9.97, 28.98], [3.57, 7.93, 29.06], [-1.81, 8.47, 29.02], [-3.19, 11.21, 28.91], [-6.59, 10.95, 29.08], [1.8, 8.89, 29.13], [-3.39, 12.57, 27.26], [1.99, 5.43, 27.81], [-1.18, 5.29, 27.87], [-2.95, 7.83, 27.49], [-5.27, 13.48, 27.55], [0.34, 6.23, 27.32], [-2.92, 5.89, 27.62], [-4.54, 8.9, 27.38], [-2.33, 2.72, 48.65], [-4.15, 5.34, 48.36], [-7.21, 5.31, 48.4], [0.84, 2.88, 48.33], [-4.22, 3.5, 48.61], [-5.68, 6.29, 48.8], [-8.93, 5.99, 48.47], [-0.65, 3.93, 48.65], [-5.99, 7.58, 47.14], [-0.16, 0.49, 47.01], [1.51, 10.0, 47.08], [-5.19, 2.97, 47.04], [-7.92, 8.52, 46.96], [-1.97, 1.29, 47.12], [-0.37, 10.92, 47.03], [-6.9, 4.0, 47.01], [-2.3, 2.56, 45.42], [-3.9, 5.46, 45.36], [-7.19, 5.08, 45.38], [1.0, 3.01, 45.35], [-4.24, 3.52, 45.38], [-5.69, 6.3, 45.44], [-9.05, 5.98, 45.36], [-0.74, 4.01, 45.4], [-6.03, 7.54, 43.77], [-0.16, 0.5, 43.77], [1.49, 10.03, 43.77], [-5.21, 3.02, 43.77], [-7.96, 8.51, 43.77], [-1.96, 1.3, 43.77], [-0.36, 10.95, 43.77], [-6.95, 4.01, 43.77], [-2.3, 2.58, 42.14], [-3.88, 5.46, 42.14], [-7.19, 5.07, 42.14], [0.99, 3.02, 42.14], [-4.24, 3.54, 42.14], [-5.68, 6.26, 42.14], [-9.04, 5.98, 42.14], [-0.74, 4.01, 42.14], [-6.03, 7.54, 40.51], [-0.16, 0.5, 40.51], [1.49, 10.03, 40.51], [-5.21, 3.02, 40.51], [-7.96, 8.51, 40.51], [-1.96, 1.3, 40.51], [-0.36, 10.95, 40.51], [-6.95, 4.01, 40.51], [-2.3, 2.58, 38.88], [-3.88, 5.46, 38.88], [-7.19, 5.07, 38.88], [0.99, 3.02, 38.88], [-4.24, 3.54, 38.88], [-5.68, 6.26, 38.88], [-9.04, 5.98, 38.88], [-0.74, 4.01, 38.88], [-6.03, 7.54, 37.25], [-0.16, 0.5, 37.25], [1.49, 10.03, 37.25], [-5.21, 3.02, 37.25], [-7.96, 8.51, 37.25], [-1.96, 1.3, 37.25], [-0.36, 10.95, 37.25], [-6.95, 4.01, 37.25], [-2.3, 2.58, 35.62], [-3.88, 5.46, 35.62], [-7.19, 5.07, 35.62], [0.99, 3.02, 35.62], [-4.24, 3.54, 35.62], [-5.68, 6.26, 35.62], [-9.04, 5.98, 35.62], [-0.74, 4.01, 35.62], [-6.03, 7.54, 33.99], [-0.16, 0.5, 33.99], [1.49, 10.03, 33.99], [-5.21, 3.02, 33.99], [-7.96, 8.51, 33.99], [-1.96, 1.3, 33.99], [-0.36, 10.95, 33.99], [-6.95, 4.01, 33.99], [-2.3, 2.58, 32.36], [-3.88, 5.46, 32.36], [-7.19, 5.07, 32.36], [0.99, 3.02, 32.36], [-4.24, 3.54, 32.36], [-5.68, 6.26, 32.36], [-9.04, 5.98, 32.36], [-0.74, 4.01, 32.36], [-6.02, 7.56, 30.71], [-0.17, 0.47, 30.84], [1.5, 10.01, 30.76], [-5.22, 2.97, 30.81], [-7.95, 8.53, 30.79], [-1.96, 1.29, 30.71], [-0.37, 10.9, 30.72], [-6.93, 3.97, 30.75], [-2.26, 2.59, 29.04], [-3.96, 5.46, 29.17], [-7.11, 5.02, 29.11], [1.0, 3.04, 29.18], [-4.17, 3.52, 29.23], [-5.72, 6.32, 29.0], [-8.95, 6.01, 29.25], [-0.75, 4.01, 29.21], [-6.25, 7.6, 27.34], [-0.26, 0.37, 28.03], [1.61, 10.22, 27.8], [-5.3, 2.82, 27.88], [-8.08, 8.58, 27.59], [-1.8, 1.23, 27.45], [-0.15, 10.88, 27.57], [-6.71, 3.95, 27.54]], "relaxed_positions_A": [[-2.48, 7.45, 7.28], [-4.96, 4.97, 7.2], [-4.96, 4.97, 10.68], [-2.48, 7.45, 10.7], [-2.48, 7.45, 14.2], [-4.96, 4.96, 14.2], [-4.96, 4.96, 17.71], [-2.48, 7.45, 17.71], [-2.46, 7.42, 21.24], [-4.96, 4.96, 21.28], [-4.75, 4.95, 25.02], [-2.31, 7.56, 24.75], [-2.48, 12.41, 7.28], [-4.96, 9.93, 7.2], [-4.96, 9.93, 10.68], [-2.48, 12.42, 10.7], [-2.48, 12.41, 14.2], [-4.96, 9.93, 14.2], [-4.96, 9.93, 17.71], [-2.48, 12.41, 17.71], [-2.49, 12.42, 21.15], [-4.95, 9.89, 21.21], [-4.95, 9.82, 24.76], [-2.63, 12.32, 24.55], [-7.44, 7.45, 7.28], [-9.92, 4.97, 7.2], [-9.92, 4.97, 10.68], [-7.44, 7.45, 10.7], [-7.45, 7.45, 14.2], [0.0, 0.0, 14.2], [0.0, 0.0, 17.71], [-7.45, 7.45, 17.71], [-7.41, 7.4, 21.18], [4.96, 9.92, 21.25], [4.68, 9.87, 24.78], [-7.29, 7.13, 24.64], [2.49, 7.45, 7.28], [0.0, 4.97, 7.2], [0.01, 4.97, 10.68], [2.49, 7.45, 10.7], [2.48, 7.45, 14.2], [0.0, 4.96, 14.2], [0.0, 4.96, 17.71], [2.48, 7.45, 17.71], [2.49, 7.42, 21.25], [0.04, 4.94, 21.24], [0.21, 4.86, 24.81], [2.49, 7.34, 24.76], [-2.48, 2.49, 7.28], [0.0, 9.93, 7.2], [0.01, 9.93, 10.68], [-2.48, 2.49, 10.7], [-2.48, 2.48, 14.2], [0.0, 9.93, 14.2], [0.0, 9.93, 17.71], [-2.48, 2.48, 17.71], [-2.48, 2.5, 21.18], [-0.01, 9.93, 21.22], [-0.01, 10.04, 24.73], [-2.49, 2.6, 24.54], [0.15, 7.7, 48.65], [-1.68, 10.31, 48.36], [-4.73, 10.28, 48.4], [3.31, 7.86, 48.33], [-1.74, 8.47, 48.6], [-3.21, 11.27, 48.8], [-6.46, 10.97, 48.47], [1.83, 8.9, 48.65], [-3.52, 12.55, 47.14], [2.31, 5.47, 47.01], [-0.98, 5.04, 47.08], [-2.72, 7.94, 47.04], [-5.45, 13.49, 46.96], [0.51, 6.27, 47.12], [-2.86, 5.96, 47.02], [-4.43, 8.98, 47.01], [0.17, 7.53, 45.42], [-1.43, 10.43, 45.36], [-4.71, 10.05, 45.37], [3.47, 7.99, 45.35], [-1.77, 8.5, 45.38], [-3.21, 11.27, 45.44], [-6.58, 10.96, 45.36], [1.74, 8.98, 45.4], [-3.55, 12.52, 43.77], [2.32, 5.47, 43.77], [-1.0, 5.08, 43.77], [-2.74, 7.99, 43.77], [-5.49, 13.48, 43.77], [0.52, 6.27, 43.77], [-2.85, 5.99, 43.77], [-4.47, 8.98, 43.77], [0.17, 7.55, 42.14], [-1.41, 10.44, 42.14], [-4.72, 10.04, 42.14], [3.47, 7.99, 42.14], [-1.76, 8.51, 42.14], [-3.21, 11.23, 42.14], [-6.57, 10.95, 42.14], [1.73, 8.98, 42.14], [-3.55, 12.52, 40.51], [2.32, 5.47, 40.51], [-1.0, 5.08, 40.51], [-2.74, 7.99, 40.51], [-5.49, 13.48, 40.51], [0.52, 6.27, 40.51], [-2.85, 5.99, 40.51], [-4.47, 8.98, 40.51], [0.17, 7.55, 38.88], [-1.41, 10.44, 38.88], [-4.72, 10.04, 38.88], [3.47, 7.99, 38.88], [-1.76, 8.51, 38.88], [-3.21, 11.23, 38.88], [-6.57, 10.95, 38.88], [1.73, 8.98, 38.88], [-3.55, 12.52, 37.25], [2.32, 5.47, 37.25], [-1.0, 5.08, 37.25], [-2.74, 7.99, 37.25], [-5.49, 13.48, 37.25], [0.52, 6.27, 37.25], [-2.85, 5.99, 37.25], [-4.47, 8.98, 37.25], [0.17, 7.55, 35.62], [-1.41, 10.44, 35.62], [-4.72, 10.04, 35.62], [3.47, 7.99, 35.62], [-1.76, 8.51, 35.62], [-3.21, 11.23, 35.62], [-6.57, 10.95, 35.62], [1.73, 8.98, 35.62], [-3.55, 12.52, 33.99], [2.32, 5.47, 33.99], [-1.0, 5.08, 33.99], [-2.74, 7.99, 33.99], [-5.49, 13.48, 33.99], [0.52, 6.27, 33.99], [-2.85, 5.99, 33.99], [-4.47, 8.98, 33.99], [0.17, 7.55, 32.36], [-1.41, 10.44, 32.36], [-4.72, 10.04, 32.36], [3.47, 7.99, 32.36], [-1.76, 8.51, 32.36], [-3.21, 11.23, 32.36], [-6.57, 10.95, 32.36], [1.73, 8.98, 32.36], [-3.54, 12.45, 30.64], [2.29, 5.5, 30.77], [-1.02, 5.11, 30.8], [-2.75, 8.0, 30.73], [-5.46, 13.45, 30.75], [0.49, 6.32, 30.67], [-2.87, 6.01, 30.77], [-4.47, 9.01, 30.7], [0.14, 7.59, 28.95], [-1.44, 10.36, 29.06], [-4.72, 9.97, 28.98], [3.56, 7.93, 29.07], [-1.82, 8.47, 29.03], [-3.21, 11.21, 28.91], [-6.59, 10.96, 29.09], [1.79, 8.89, 29.14], [-3.41, 12.56, 27.24], [2.0, 5.45, 27.78], [-1.19, 5.3, 27.86], [-2.95, 7.84, 27.48], [-5.28, 13.49, 27.55], [0.33, 6.24, 27.31], [-2.93, 5.9, 27.63], [-4.55, 8.9, 27.39], [-2.33, 2.73, 48.65], [-4.16, 5.35, 48.36], [-7.21, 5.32, 48.4], [0.83, 2.89, 48.33], [-4.23, 3.51, 48.6], [-5.69, 6.3, 48.8], [-8.94, 6.0, 48.47], [-0.66, 3.94, 48.65], [-6.0, 7.59, 47.14], [-0.17, 0.5, 47.01], [1.5, 10.01, 47.08], [-5.2, 2.98, 47.04], [-7.93, 8.53, 46.96], [-1.98, 1.3, 47.12], [-0.38, 10.92, 47.02], [-6.91, 4.01, 47.01], [-2.31, 2.57, 45.42], [-3.91, 5.46, 45.36], [-7.2, 5.09, 45.37], [0.99, 3.02, 45.35], [-4.25, 3.53, 45.38], [-5.69, 6.3, 45.44], [-9.06, 5.99, 45.36], [-0.75, 4.02, 45.4], [-6.04, 7.55, 43.77], [-0.17, 0.51, 43.77], [1.48, 10.04, 43.77], [-5.22, 3.03, 43.77], [-7.97, 8.51, 43.77], [-1.97, 1.31, 43.77], [-0.36, 10.95, 43.77], [-6.95, 4.02, 43.77], [-2.31, 2.59, 42.14], [-3.89, 5.47, 42.14], [-7.2, 5.08, 42.14], [0.98, 3.03, 42.14], [-4.25, 3.55, 42.14], [-5.69, 6.27, 42.14], [-9.05, 5.99, 42.14], [-0.75, 4.02, 42.14], [-6.04, 7.55, 40.51], [-0.17, 0.51, 40.51], [1.48, 10.04, 40.51], [-5.22, 3.03, 40.51], [-7.97, 8.51, 40.51], [-1.97, 1.31, 40.51], [-0.36, 10.95, 40.51], [-6.95, 4.02, 40.51], [-2.31, 2.59, 38.88], [-3.89, 5.47, 38.88], [-7.2, 5.08, 38.88], [0.98, 3.03, 38.88], [-4.25, 3.55, 38.88], [-5.69, 6.27, 38.88], [-9.05, 5.99, 38.88], [-0.75, 4.02, 38.88], [-6.04, 7.55, 37.25], [-0.17, 0.51, 37.25], [1.48, 10.04, 37.25], [-5.22, 3.03, 37.25], [-7.97, 8.51, 37.25], [-1.97, 1.31, 37.25], [-0.36, 10.95, 37.25], [-6.95, 4.02, 37.25], [-2.31, 2.59, 35.62], [-3.89, 5.47, 35.62], [-7.2, 5.08, 35.62], [0.98, 3.03, 35.62], [-4.25, 3.55, 35.62], [-5.69, 6.27, 35.62], [-9.05, 5.99, 35.62], [-0.75, 4.02, 35.62], [-6.04, 7.55, 33.99], [-0.17, 0.51, 33.99], [1.48, 10.04, 33.99], [-5.22, 3.03, 33.99], [-7.97, 8.51, 33.99], [-1.97, 1.31, 33.99], [-0.36, 10.95, 33.99], [-6.95, 4.02, 33.99], [-2.31, 2.59, 32.36], [-3.89, 5.47, 32.36], [-7.2, 5.08, 32.36], [0.98, 3.03, 32.36], [-4.25, 3.55, 32.36], [-5.69, 6.27, 32.36], [-9.05, 5.99, 32.36], [-0.75, 4.02, 32.36], [-6.04, 7.57, 30.7], [-0.17, 0.48, 30.83], [1.49, 10.02, 30.76], [-5.23, 2.98, 30.81], [-7.96, 8.54, 30.79], [-1.97, 1.3, 30.71], [-0.38, 10.91, 30.73], [-6.94, 3.98, 30.76], [-2.28, 2.6, 29.03], [-3.97, 5.47, 29.16], [-7.13, 5.03, 29.11], [0.99, 3.06, 29.16], [-4.19, 3.53, 29.23], [-5.73, 6.33, 29.0], [-8.96, 6.03, 29.25], [-0.76, 4.01, 29.2], [-6.25, 7.59, 27.32], [-0.29, 0.38, 28.03], [1.59, 10.22, 27.8], [-5.33, 2.83, 27.88], [-8.08, 8.59, 27.58], [-1.82, 1.24, 27.45], [-0.17, 10.89, 27.58], [-6.75, 3.95, 27.56]], "largest_force_eV_per_A": 0.052}, "run_times": ["structure search with the learned potential PET-MAD and D3 (284 atoms): 576 s on 16 vCPUs (Intel Xeon).", "r²SCAN+rVV10 potentials and edges of a bulk crystal in our DFT code, 2 runs (2 to 8 atoms): 9 to 13 s each on 16 vCPUs (AMD EPYC).", "HSE06 band edges of a bulk crystal in our DFT code, 2 runs (2 to 8 atoms): 9 s each on 16 vCPUs (AMD EPYC, Intel Xeon).", "r²SCAN+rVV10 relaxation of a slab in our DFT code, 3 runs (60 to 284 atoms): 26 to 1,634 s each on 16 vCPUs (AMD EPYC, Intel Xeon).", "r²SCAN+rVV10 single point of a slab in our DFT code, 3 runs (60 to 284 atoms): 39 to 603 s each on 16 vCPUs (Intel Xeon)."]}